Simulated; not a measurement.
{"property": "how strain changes a point defect's energies", "host": "zinc-blende ZnS", "formula": "ZnS", "defect": "a vacancy of S paired with a vacancy of Zn", "symbol": "v_S–v_Zn", "method": "Plane-wave PAW DFT, in a supercell of 256 sites with one k-point away from Γ, Gaussian smearing of 0.01 eV and no symmetry, at 0 K and without vibrations, dispersion or spin–orbit coupling. Each charge starts from its own lowest site, structure and spin, which a search of many sites, rebonded shapes and random moves had found in r²SCAN and HSE06, without strain and with an older build. Other low shapes or spins were tried again here, and any that came lower was taken. HSE06 relaxed the atoms to 0.005 eV/Å without strain, and to 0.01 at each strain of the series. DD-r²SCAN and r²SCAN each moved the atoms again, without strain. Each method has its own lattice and elastic constants, and its cutoff's middle is 390 eV in HSE06, 450 eV in DD-r²SCAN and 450 eV in r²SCAN. DD-r²SCAN is a dielectric-dependent global hybrid on r²SCAN, whose 18.4% of exact exchange is the inverse of r²SCAN's optical permittivity. G₀W₀ gives only the slope of the host's gap, on r²SCAN's orbitals and lattice and among 6×6×6 k-points. Each relaxed cell was searched for lower electronic states. A strained one starts from the unstrained structure and magnetic order, so another form may come lower under strain. Dipoles come from the stress less the perfect supercell's, averaged over the defect's own symmetry. Charged formation energies have Kumagai and Oba's correction, with r²SCAN's static permittivity and its slope in the strain. Their dipoles take the band edge's own slope, in place of the program's estimated offset.", "known_error": "Against measurements, and as a share of their mean size, HSE06 missed the volumes of 12 dopants in Si, Ge, GaAs and diamond by 20% on average, the pressure shifts of 16 levels in Si, Ge, GaAs and InP by 19%, and the traceless dipoles of 6 defects in Si and diamond by 26%, with every clear sign right. Most of those levels' shifts are largely the band's own. No other host was checked, and so no oxide or nitride.", "definitions": "Strain and stress are positive in tension. The conventional cell's a lies along x and its b in the plane of x and y, and tensors are listed as xx, yy, zz, yz, xz and xy. The elastic dipole is minus the formation energy's slope in the strain, with the atoms' chemical potentials fixed. The relaxation volume is that energy's slope in the pressure, where 1 Å³ is 6.24 meV/GPa. It's the crystal's change of volume at a fixed number of sites. An atom's listed neighbours are only its nearest, and may leave out bonds that are over about a tenth longer. So these volumes and the series leave out the new site that a vacancy's atom may take elsewhere, which its formation volume and enthalpy would include. A charged defect's values depend on where its electrons go, and have the Fermi level tied to the valence band's top unless they name the conduction band. Where a strain splits either edge, dipoles and slopes take its mean, while the series takes the highest valence state and the lowest conduction one. Under biaxial strain the crystal is a film on the named plane with a free face, and under uniaxial stress a bar along the named direction with free sides, both by linear elasticity. Slopes are for the printed orientation under each equivalent plane or direction. The series takes at each sign the one that lowers the energy most, as if the defect could turn. Each charge is oriented and turned by itself, so the difference of two charges' printed slopes needn't be a level's.", "notes": ["By the search it can also take the charge +2, at which it wasn't strained."], "host_crystal": {"space_group": "F-43m", "a_b_c_Å": {"HSE06": [5.425, 5.425, 5.425], "DD-r²SCAN": [5.393, 5.393, 5.393], "r²SCAN": [5.39, 5.39, 5.39]}, "volume_per_atom_Å3": {"HSE06": 19.96, "DD-r²SCAN": 19.61, "r²SCAN": 19.58}, "bulk_modulus_GPa": {"HSE06": 75, "DD-r²SCAN": 80, "r²SCAN": 79}, "elastic_constants_in_HSE06_GPa": {"C11": 103, "C12": 61, "C44": 48}, "band_gap_eV": {"HSE06": 3.28, "DD-r²SCAN": 3.93, "r²SCAN": 2.71}, "gap_under_pressure_meV_per_GPa": {"HSE06": 63.2, "DD-r²SCAN": 61.6, "r²SCAN": 58.5, "G₀W₀": 63.8}, "dipole_to_add_per_unit_charge_for_the_conduction_band_in_HSE06_eV": [4.7, 4.7, 4.7, 0.0, 0.0, 0.0]}, "states": [{"charge": 0, "net_spin_μB": 0, "structure_in_HSE06": {"point_group_within_0.04_Å": "3m", "in_words": "A site of S, which in the perfect crystal has 4 neighbours at a mean 2.35 Å, is empty, with 3 Zn at 2.92 Å from its middle. A site of Zn, which in the perfect crystal has 4 neighbours at a mean 2.35 Å, is empty, with 3 S at 2.25 Å from its middle. The host's other largest moves are Zn by 0.57 Å, Zn by 0.57 Å and Zn by 0.57 Å.", "nearest_atoms_Å": ["S -0.64 1.97 -1.97", "S 1.97 -0.64 -1.97", "S 1.97 1.97 0.64", "Zn 1.04 -2.34 2.35", "Zn -2.34 -2.34 -1.04", "Zn -2.34 1.04 2.35"]}, "elastic_dipole_eV": {"HSE06": [2.2, 2.2, 2.2, 0.9, 0.9, -0.9], "DD-r²SCAN": [2.0, 2.0, 2.0, 0.8, 0.8, -0.8], "r²SCAN": [1.7, 1.7, 1.7, 0.8, 0.8, -0.8]}, "relaxation_volume_Å3": {"HSE06": 4.7, "DD-r²SCAN": 3.9, "r²SCAN": 3.5}, "slopes_of_the_formation_energy": {"meV_per_%_of_biaxial_strain": {"(0 0 1), (0 1 0), (1 0 0)": {"HSE06": -18, "DD-r²SCAN": -16, "r²SCAN": -14}}, "meV_per_%_of_strain_under_uniaxial_stress": {"[1 1 0], [1 0 -1], [0 1 -1]": {"HSE06": -1, "DD-r²SCAN": 0, "r²SCAN": 1}, "[1 -1 0], [0 1 1], [1 0 1]": {"HSE06": -18, "DD-r²SCAN": -16, "r²SCAN": -15}}}}, {"charge": -2, "net_spin_μB": 0, "structure_in_HSE06": {"point_group_within_0.04_Å": "3m", "in_words": "A site of S, which in the perfect crystal has 4 neighbours at a mean 2.35 Å, is empty, with 3 Zn at 1.82 Å from its middle. A site of Zn, which in the perfect crystal has 4 neighbours at a mean 2.35 Å, is empty, with 3 S at 2.26 Å from its middle. The host's other largest moves are Zn by 0.54 Å, Zn by 0.54 Å and Zn by 0.54 Å.", "nearest_atoms_Å": ["Zn 0.28 -1.77 1.77", "Zn -1.77 -1.77 -0.28", "Zn -1.77 0.28 1.77", "S -0.62 1.98 -1.98", "S 1.98 -0.62 -1.98", "S 1.98 1.98 0.62"]}, "elastic_dipole_eV": {"HSE06": [-13.3, -13.3, -13.3, -2.3, -2.3, 2.3], "DD-r²SCAN": [-14.9, -14.9, -14.9, -2.3, -2.3, 2.3], "r²SCAN": [-15.2, -15.2, -15.2, -2.3, -2.3, 2.3]}, "relaxation_volume_Å3": {"HSE06": -28.5, "DD-r²SCAN": -29.7, "r²SCAN": -30.9}, "relaxation_volume_with_the_Fermi_level_at_the_conduction_band_Å3": {"HSE06": -48.8, "DD-r²SCAN": -49.5, "r²SCAN": -49.6}, "slopes_of_the_formation_energy": {"meV_per_%_of_biaxial_strain": {"(0 0 1), (0 1 0), (1 0 0)": {"HSE06": 110, "DD-r²SCAN": 119, "r²SCAN": 122}}, "meV_per_%_of_strain_under_uniaxial_stress": {"[1 1 0], [1 0 -1], [0 1 -1]": {"HSE06": 34, "DD-r²SCAN": 38, "r²SCAN": 40}, "[1 -1 0], [0 1 1], [1 0 1]": {"HSE06": 78, "DD-r²SCAN": 83, "r²SCAN": 85}}}}], "levels": [{"transition": "(0/-2)", "above_the_valence_band_eV": {"HSE06": 2.5, "DD-r²SCAN": 2.63, "r²SCAN": 1.86}, "growth_of_its_distance_from_the_valence_band_meV_per_GPa": {"HSE06": -104, "DD-r²SCAN": -105, "r²SCAN": -107}, "growth_of_its_distance_from_the_conduction_band_meV_per_GPa": {"HSE06": 167, "DD-r²SCAN": 167, "r²SCAN": 166}}], "agreement_of_the_methods": "Each of the defect's volumes and slopes has 3 methods. Of the 10 that aren't close to zero, they agree on every sign, and their range is a median 9% of the largest size. They agree on the order of the charges' volumes.", "series_in_HSE06": {"hydrostatic_pressure": {"volume_change_%": [-1.5, 0.0, 1.5], "pressure_GPa": [1.16, 0.0, -1.09], "band_gap_eV": [3.355, 3.284, 3.213], "charge_0": {"change_in_formation_energy_meV": [24, 0, -42], "mean_distance_from_an_empty_site_of_S_to_its_neighbours_Å": [2.886, 2.918, 2.949], "mean_distance_from_an_empty_site_of_Zn_to_its_neighbours_Å": [2.204, 2.248, 2.293]}, "charge_-2": {"change_in_formation_energy_meV": [-219, 0, 186], "mean_distance_from_an_empty_site_of_S_to_its_neighbours_Å": [1.793, 1.823, 1.855], "mean_distance_from_an_empty_site_of_Zn_to_its_neighbours_Å": [2.214, 2.257, 2.3]}, "(0/-2)_above_the_valence_band_eV": [2.379, 2.501, 2.615]}, "biaxial_strain_on_(0 0 1)_unless_another_is_named": {"strain_%": [-2.0, -1.0, 0.0, 1.0, 2.0], "stress_GPa": [-1.97, -0.95, 0.0, 0.9, 1.75], "volume_change_per_unit_strain": 0.82, "band_gap_eV": [3.3, 3.295, 3.284, 3.194, 3.108], "rise_of_the_valence_top_beyond_its_mean_slope_meV": [58, 27, 0, 50, 95], "what_spin–orbit_coupling_would_add_to_that_rise_meV": [-1, -1, 0, -14, -19], "charge_0": {"change_in_formation_energy_meV": [-6, 8, 0, -28, -74], "mean_distance_from_an_empty_site_of_S_to_its_neighbours_Å": [2.885, 2.901, 2.918, 2.935, 2.953], "mean_distance_from_an_empty_site_of_Zn_to_its_neighbours_Å": [2.203, 2.225, 2.248, 2.273, 2.299]}, "charge_-2": {"change_in_formation_energy_meV": [-376, -176, 0, 2, -6], "mean_distance_from_an_empty_site_of_S_to_its_neighbours_Å": [1.793, 1.808, 1.823, 1.842, 1.862], "mean_distance_from_an_empty_site_of_Zn_to_its_neighbours_Å": [2.213, 2.234, 2.257, 2.282, 2.306]}, "(0/-2)_above_the_valence_band_eV": [2.315, 2.409, 2.501, 2.516, 2.535]}, "uniaxial_stress_along_[1 1 0]_unless_another_is_named": {"strain_%": [-1.0, 0.0, 1.0], "stress_GPa": [-0.96, 0.0, 0.93], "volume_change_per_unit_strain": 0.42, "band_gap_eV": [3.26, 3.284, 3.237], "rise_of_the_valence_top_beyond_its_mean_slope_meV": [42, 0, 25], "what_spin–orbit_coupling_would_add_to_that_rise_meV": [-13, 0, -5], "charge_0": {"direction": ["[1 1 0]", null, "[1 -1 0]"], "change_in_formation_energy_meV": [-3, 0, -23], "mean_distance_from_an_empty_site_of_S_to_its_neighbours_Å": [2.913, 2.918, 2.93], "mean_distance_from_an_empty_site_of_Zn_to_its_neighbours_Å": [2.238, 2.248, 2.263]}, "charge_-2": {"direction": ["[1 -1 0]", null, "[1 1 0]"], "change_in_formation_energy_meV": [-167, 0, -20], "mean_distance_from_an_empty_site_of_S_to_its_neighbours_Å": [1.818, 1.823, 1.833], "mean_distance_from_an_empty_site_of_Zn_to_its_neighbours_Å": [2.244, 2.257, 2.268]}, "(0/-2)_above_the_valence_band_eV": [2.419, 2.501, 2.502]}}, "run_times": ["r²SCAN relaxation and search for lower states of the perfect supercell, in the DFT code (256 atoms): 191 s on 32 vCPUs (AMD EPYC).", "r²SCAN relaxation, in the DFT code, 5 runs (254 atoms): 130 to 264 s each on 16 vCPUs (AMD EPYC, AMD EPYC 9755).", "HSE06 relaxation and search for lower states of the perfect supercell, in the DFT code (256 atoms): 50 s on one H200.", "HSE06 relaxation and search for lower states, in the DFT code, 2 runs (254 atoms): 2,461 to 3,139 s each on 32 vCPUs (AMD EPYC 9755).", "HSE06 relaxations and searches for lower states under strain of the perfect supercell, in the DFT code, 4 runs (256 atoms): 87 to 178 s each on one H200.", "HSE06 relaxations and searches for lower states under strain, in the DFT code, 2 runs (254 atoms): 11,189 to 30,063 s each on 32 vCPUs (AMD EPYC, Intel Xeon).", "DD-r²SCAN relaxation and search for lower states of the perfect supercell, in the DFT code (256 atoms): 86 s on one H200.", "DD-r²SCAN relaxation and search for lower states, in the DFT code, 2 runs (254 atoms): 86 to 92 s each on one H100.", "r²SCAN relaxation and search for lower states, in the DFT code, 2 runs (254 atoms): 156 to 574 s each on 32 vCPUs (AMD EPYC, Intel Xeon)."]}